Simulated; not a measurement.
{"material": "amorphous Mg₄₀Si₃₆La₂₄ oxynitride with 26% N", "family": "silicate, aluminate and oxynitride glasses", "design": {"Al": 0, "Mg": 40, "Sr": 0, "La": 24, "Y": 0, "Sc": 0, "Ta": 0, "Ti": 0, "nitrogen": 26}, "nominal_atomic_percent": {"Mg": 17.32, "Si": 15.59, "La": 10.39, "O": 41.96, "N": 14.74}, "method": "One small cell of this glass, which a learned potential quenched from the melt. r²SCAN in the DFT code relaxed the atoms without spin, in a cell whose volume the potential had set, and HSE06 was run on the result. A gap lies between a cell's highest filled and lowest empty levels at Γ, so tail and defect states count. The formation energy is from the elements' crystals and O₂ and N₂ molecules, with no correction. The quench is many orders of magnitude faster than any real melt's, and the glass has no hydrogen or pores, so a deposited film may be denser or lighter. This composition may crystallise, unmix or lose nitrogen when it is really melted.", "check_against_measurements": "None of these values has been checked against measurements.", "atoms_in_the_cell": {"La": 8, "Mg": 14, "N": 12, "O": 34, "Si": 13}, "shows_crystalline_order": false, "formation_energy_ev_per_atom": -2.578, "r2scan_gap_ev": 2.814, "hse06_gap_ev": 3.65, "relaxation": {"converged": true, "steps": 8, "energy_change_ev": -0.189, "largest_force_left_ev_per_angstrom": 0.059}, "structure_from_the_learned_potential": {"cubic_cell_side_angstrom": 10.216, "positions_angstrom": {"La": [[0.742, 2.959, 4.018], [9.728, 6.897, 5.805], [4.623, 3.468, 9.39], [5.648, 7.65, 3.586], [7.162, 9.592, 0.393], [7.969, 0.41, 3.79], [0.639, 0.662, 0.917], [3.982, 0.662, 2.576]], "Mg": [[6.454, 5.199, 6.032], [3.229, 4.584, 5.393], [8.511, 4.109, 8.82], [4.131, 9.39, 9.086], [5.896, 3.808, 3.306], [3.393, 7.01, 7.613], [0.928, 3.873, 0.006], [9.248, 0.44, 8.037], [6.287, 1.065, 7.929], [2.423, 6.797, 3.369], [4.582, 6.651, 0.421], [1.431, 4.565, 7.53], [2.499, 1.986, 7.424], [10.188, 7.154, 9.345]], "N": [[0.66, 7.761, 3.655], [5.097, 3.854, 5.143], [7.735, 3.924, 2.549], [0.796, 7.921, 0.88], [3.26, 8.657, 4.382], [6.986, 5.368, 9.654], [4.243, 0.934, 5.047], [4.615, 2.222, 7.471], [7.203, 6.945, 7.08], [3.177, 9.201, 7.174], [1.805, 2.974, 1.694], [8.85, 6.387, 2.005]], "O": [[0.903, 9.499, 5.616], [3.462, 7.553, 1.847], [1.06, 0.606, 7.869], [7.186, 5.871, 4.225], [5.498, 8.806, 5.919], [5.408, 0.561, 9.6], [5.98, 9.674, 2.796], [1.569, 0.256, 3.218], [5.558, 7.809, 9.179], [9.484, 1.835, 2.544], [2.217, 5.997, 6.415], [8.987, 9.154, 2.283], [8.133, 2.107, 7.955], [8.358, 7.568, 9.974], [9.211, 1.949, 5.439], [2.301, 3.374, 8.856], [7.231, 1.544, 1.525], [4.97, 5.651, 7.895], [7.48, 9.726, 7.526], [0.502, 8.203, 7.745], [4.482, 3.015, 2.216], [2.988, 7.467, 9.518], [3.614, 4.977, 0.814], [2.82, 4.879, 3.403], [9.725, 5.048, 4.224], [8.063, 4.212, 6.626], [6.714, 1.842, 5.799], [0.049, 5.189, 8.798], [6.28, 6.966, 1.455], [9.151, 0.157, 9.889], [9.235, 3.141, 0.283], [1.866, 3.264, 6.035], [2.86, 9.748, 0.521], [7.983, 8.604, 5.167]], "Si": [[3.126, 3.966, 2.016], [1.471, 9.397, 7.172], [8.415, 5.274, 3.258], [8.377, 2.688, 1.613], [7.649, 6.421, 0.681], [6.314, 6.502, 8.474], [9.921, 7.797, 2.194], [2.432, 8.147, 0.687], [5.014, 2.295, 5.826], [3.993, 9.571, 5.67], [7.045, 8.53, 6.518], [1.593, 9.134, 4.163], [8.086, 2.613, 6.385]]}}, "structure_relaxed_by_dft": {"cubic_cell_side_angstrom": 10.216, "positions_angstrom": {"La": [[0.674, 3.019, 4.028], [9.827, 6.964, 5.833], [4.608, 3.255, 9.497], [5.608, 7.693, 3.541], [7.165, 9.599, 0.371], [7.957, 0.448, 3.789], [0.604, 0.558, 0.924], [3.926, 0.743, 2.609]], "Mg": [[6.424, 5.204, 6.048], [3.202, 4.592, 5.4], [8.506, 4.145, 8.836], [4.146, 9.388, 9.102], [5.944, 3.894, 3.36], [3.376, 7.007, 7.595], [0.945, 3.854, 0.047], [9.239, 0.501, 7.984], [6.275, 1.055, 7.893], [2.408, 6.775, 3.315], [4.608, 6.587, 0.396], [1.443, 4.543, 7.555], [2.52, 1.992, 7.375], [10.191, 7.144, 9.37]], "N": [[0.663, 7.745, 3.645], [5.067, 3.877, 5.156], [7.814, 3.85, 2.657], [0.815, 7.916, 0.889], [3.26, 8.631, 4.403], [6.95, 5.384, 9.647], [4.204, 0.953, 5.067], [4.632, 2.242, 7.466], [7.251, 6.96, 7.074], [3.195, 9.212, 7.196], [1.87, 2.919, 1.732], [8.85, 6.357, 1.991]], "O": [[0.901, 9.391, 5.647], [3.478, 7.521, 1.831], [1.059, 0.627, 7.825], [7.056, 5.83, 4.139], [5.512, 8.827, 5.9], [5.39, 0.607, 9.592], [5.965, 9.709, 2.764], [1.564, 0.232, 3.265], [5.574, 7.835, 9.173], [9.502, 1.788, 2.532], [2.168, 6.001, 6.421], [9.005, 9.155, 2.242], [8.07, 2.142, 7.97], [8.37, 7.572, 9.96], [9.211, 1.92, 5.509], [2.284, 3.317, 8.872], [7.229, 1.57, 1.475], [4.998, 5.716, 7.77], [7.48, 9.742, 7.492], [0.55, 8.212, 7.818], [4.539, 3.054, 2.274], [3.006, 7.411, 9.513], [3.618, 4.933, 0.816], [2.816, 4.888, 3.419], [9.68, 5.142, 4.294], [8.031, 4.212, 6.598], [6.702, 1.849, 5.755], [0.066, 5.183, 8.808], [6.299, 6.998, 1.442], [9.151, 0.175, 9.834], [9.244, 3.182, 0.305], [1.847, 3.274, 6.017], [2.884, 9.708, 0.498], [7.984, 8.61, 5.125]], "Si": [[3.152, 3.957, 2.05], [1.486, 9.401, 7.208], [8.39, 5.289, 3.278], [8.401, 2.673, 1.615], [7.652, 6.44, 0.657], [6.306, 6.527, 8.445], [9.915, 7.778, 2.185], [2.454, 8.113, 0.665], [5.008, 2.322, 5.819], [4.002, 9.572, 5.681], [7.067, 8.531, 6.493], [1.595, 9.107, 4.174], [8.055, 2.619, 6.393]]}}, "run_times": ["a learned potential's quench at 7 K/ps in LAMMPS, 4 melts to a run, 4 runs (399 to 402 atoms): 3,974 to 4,775 s each on 4 vCPUs (AMD EPYC).", "a learned potential's quench of 6 small cells in LAMMPS (81 atoms): 361 s on 4 vCPUs (AMD EPYC).", "r²SCAN relaxation, 6 runs (78 to 81 atoms): 42 to 61 s each on 16 vCPUs (AMD EPYC).", "r²SCAN single point, 6 runs (78 to 81 atoms): 7 to 25 s each on 16 vCPUs (AMD EPYC, Intel Xeon).", "HSE06 single point, 6 runs (78 to 81 atoms): 20 to 26 s each on 16 vCPUs (AMD EPYC)."]}